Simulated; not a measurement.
{"series": "Sn clusters on bare Ge(100), with buckled dimers (p(2×2))", "what_changes": "the number of atoms", "about": "These values are gathered from the members' own records, and the series may have further members that aren't given here. A pair of members is compared in the methods that have both. The methods disagree on it if two put it in opposite orders, each by more than any stated margin, and it's otherwise too close to tell if one is within that margin. Signs are counted likewise. A percentage is null where the mean size is within the margin. Agreement between methods doesn't show that they're right.", "quantities": [{"quantity": "binding of the last atom, against a lone adatom, in eV", "methods_and_checks": ["Slab DFT in our DFT code, on the lowest flat and heaped clusters that a search with learned potentials and DFT found. Each semilocal method relaxed those, and any hybrid's or VASP's values are single points. A positive binding is a gain. One that breaks or much stretches a bond of the slab counts as reacted, and is used only where no other was found, or where most clusters react. A cluster is heaped if an atom sits on top of others, or stands over 1.2 Å above one and clearly further from the slab, so an upright one counts. Any other is called flat, and can be tilted, puckered or even three-dimensional. Either may be a saddle. This method missed our own marks against measurements. In r²SCAN+rVV10, dimers' binding on metals had a median error of 47% (0.09 eV; always guessing the measured median gives 34%), too strong in 6 of 14, with the right sign in 10 of 11 changes over 0.1 eV. Lone atoms' binding, nearly all on metals, had a median error of 26% (0.53 eV; always guessing the measured median gives 15%), too strong in 21 of 26, with the right sign in 48 of 62 changes over 0.1 eV. Whether the flat cluster of six is the lower gave the observed wetting in 50 of 59 pairs, and wrongly said 'wets' in 9 and 'does not wet' in 0, while guessing that metals alone are wetted gets 50. No nitride, silica or passivated face was among these. The search can miss a form's lowest cluster, and the slab, its mesh or a sheet's cell can be too small. A search of twice the effort from another seed, on 25 random pairs whose surface mostly stays intact, ended over 0.1 eV lower for 8 of 129 structures and as much higher for 1 (by at most 1.2 eV, or 11% of that one's binding against free atoms). It found 6 forms that the first hadn't, and missed 3. With a denser mesh (and a metal one layer thicker) or a wider sheet, the binding per atom of 12 clusters of four against free atoms moved by at most 0.09 eV (2%). Heaped less flat moved by at most 0.11 eV (10% of its mean size), but for one case whose new search missed the lowest heap, by 2.0 eV."], "members": [{"member": "2 atoms", "note": "Its own record lists doubts.", "r²SCAN+rVV10": 0.68, "rev-vdW-DF2": 0.53, "HSE06+D3(BJ)": 0.54}, {"member": "3 atoms", "note": "Its flat form's atoms differ in height by 0.8 Å, so that form isn't a level layer. Its own record lists doubts.", "r²SCAN+rVV10": 0.45}, {"member": "4 atoms", "note": "Its flat form's atoms differ in height by 1.2 Å, so that form isn't a level layer. Its own record lists doubts.", "r²SCAN+rVV10": 0.38, "rev-vdW-DF2": 0.37}, {"member": "5 atoms", "note": "Its flat form's atoms differ in height by 1.2 Å, so that form isn't a level layer. Its own record lists doubts.", "r²SCAN+rVV10": 0.31, "rev-vdW-DF2": 0.22}, {"member": "6 atoms", "note": "Its flat form's atoms differ in height by 1.1 Å, so that form isn't a level layer. Its own record lists doubts.", "r²SCAN+rVV10": 0.27, "rev-vdW-DF2": 0.18}]}, {"quantity": "heaped less flat, for the whole cluster (positive if flat is lower), in eV", "methods_and_checks": ["Slab DFT in our DFT code, on the lowest flat and heaped clusters that a search with learned potentials and DFT found. Each semilocal method relaxed those, and any hybrid's or VASP's values are single points. A positive binding is a gain. One that breaks or much stretches a bond of the slab counts as reacted, and is used only where no other was found, or where most clusters react. A cluster is heaped if an atom sits on top of others, or stands over 1.2 Å above one and clearly further from the slab, so an upright one counts. Any other is called flat, and can be tilted, puckered or even three-dimensional. Either may be a saddle. This method missed our own marks against measurements. In r²SCAN+rVV10, dimers' binding on metals had a median error of 47% (0.09 eV; always guessing the measured median gives 34%), too strong in 6 of 14, with the right sign in 10 of 11 changes over 0.1 eV. Lone atoms' binding, nearly all on metals, had a median error of 26% (0.53 eV; always guessing the measured median gives 15%), too strong in 21 of 26, with the right sign in 48 of 62 changes over 0.1 eV. Whether the flat cluster of six is the lower gave the observed wetting in 50 of 59 pairs, and wrongly said 'wets' in 9 and 'does not wet' in 0, while guessing that metals alone are wetted gets 50. No nitride, silica or passivated face was among these. The search can miss a form's lowest cluster, and the slab, its mesh or a sheet's cell can be too small. A search of twice the effort from another seed, on 25 random pairs whose surface mostly stays intact, ended over 0.1 eV lower for 8 of 129 structures and as much higher for 1 (by at most 1.2 eV, or 11% of that one's binding against free atoms). It found 6 forms that the first hadn't, and missed 3. With a denser mesh (and a metal one layer thicker) or a wider sheet, the binding per atom of 12 clusters of four against free atoms moved by at most 0.09 eV (2%). Heaped less flat moved by at most 0.11 eV (10% of its mean size), but for one case whose new search missed the lowest heap, by 2.0 eV."], "members": [{"member": "3 atoms", "note": "Its flat form's atoms differ in height by 0.8 Å, so that form isn't a level layer. Its own record lists doubts.", "r²SCAN+rVV10": 1.8, "PBEsol": 1.68, "rev-vdW-DF2": 1.58}, {"member": "4 atoms", "note": "Its flat form's atoms differ in height by 1.2 Å, so that form isn't a level layer. Its own record lists doubts.", "r²SCAN+rVV10": 1.21, "PBEsol": 1.12, "rev-vdW-DF2": 1.19, "HSE06+D3(BJ)": 1.23}, {"member": "5 atoms", "note": "Its flat form's atoms differ in height by 1.2 Å, so that form isn't a level layer. Its own record lists doubts.", "r²SCAN+rVV10": 0.95, "PBEsol": 0.81, "rev-vdW-DF2": 0.87}, {"member": "6 atoms", "note": "Its flat form's atoms differ in height by 1.1 Å, so that form isn't a level layer. Its own record lists doubts.", "r²SCAN+rVV10": 0.43, "PBEsol": 0.56, "rev-vdW-DF2": 0.45, "HSE06+D3(BJ)": 0.37}], "agreement": {"margin": 0.05, "all methods": {"on_each_member's_sign": {"agree": 4, "disagree": 0}, "on_each_pair's_order": {"agree": 6, "disagree": 0}}, "PBEsol against r²SCAN+rVV10": {"on_each_member's_sign": {"agree": 4, "disagree": 0}, "on_each_pair's_order": {"agree": 6, "disagree": 0}, "mean_difference": -0.055, "mean_absolute_difference_as_percent_of_the_mean_size": 10.9, "mean_absolute_difference_in_changes_between_members_as_percent_of_their_mean_size": 19.2}, "rev-vdW-DF2 against r²SCAN+rVV10": {"on_each_member's_sign": {"agree": 4, "disagree": 0}, "on_each_pair's_order": {"agree": 6, "disagree": 0}, "mean_difference": -0.075, "mean_absolute_difference_as_percent_of_the_mean_size": 7.7, "mean_absolute_difference_in_changes_between_members_as_percent_of_their_mean_size": 17.8}, "HSE06+D3(BJ) against r²SCAN+rVV10": {"on_each_member's_sign": {"agree": 2, "disagree": 0}, "on_each_pair's_order": {"agree": 1, "disagree": 0}, "mean_difference": -0.02, "mean_absolute_difference_as_percent_of_the_mean_size": 4.9, "mean_absolute_difference_in_changes_between_members_as_percent_of_their_mean_size": 10.3}}}]}